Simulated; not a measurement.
{"property": "nucleation of a metal on a surface: a small cluster, flat against heaped", "metal": "Mn", "atoms": 4, "substrate": "bare θ-TaN(0001), ending in Ta", "series": ["Mn clusters on bare θ-TaN(0001), ending in Ta, by the number of atoms", "Clusters of 4 atoms on bare θ-TaN(0001), ending in Ta, by the metal", "Clusters of 4 Mn atoms, by the substrate"], "slab": "The slab was cut from the bulk crystal, with 7 atomic layers, and Ta outermost on both sides. The lowest 3 are held at the bulk's places. Its cell has 84 atoms. θ-TaN has the structure of WC, and isn't the usual hexagonal phase, ε. Barrier films are mostly cubic or amorphous.", "method": "Plane-wave PAW DFT, with a dipole correction, a 3×3 k-mesh and 0.15 eV of Gaussian smearing, from which the energies are extrapolated to none. PBEsol (cutoff 510 eV) chose the structures. r²SCAN+rVV10 (510 eV) and RPBE (510 eV) relaxed those again wherever they give a value, with no wider search. All are on r²SCAN+rVV10's lattice. In the DFT code each final energy had a search for lower electronic states with collinear spins, which doesn't try every magnetic order. There is no spin–orbit, zero-point or thermal term, and no vibrations were calculated. The free atom is in each method's lowest state, which needn't be the real atom's.", "search": "The learned potentials PET-MAD-S v1.6.0 and PET-OMat-S v1.0.0 (with D3) and a third one relaxed 450 random, grown and altered starts, and any that split or came within 4.3 Å of its periodic image was dropped. PBEsol at 450 eV on a 2×2 k-mesh shifted off Γ began to relax 19 of their low structures, and went on with 8, of which 2 had the full settings. A potential also chose some of the relaxations' steps, but every structure here ends on DFT's own forces (at most 0.06 eV/Å, or 0.08 in the other relaxed methods). In r²SCAN+rVV10 the lone adatom is a lower one, at another site or spin than the one that is printed, from a separate search for its diffusion in the same cell. The clusters had no such search, so that is left out of the agreement on the binding's sign.", "definitions": "A cluster is heaped if an atom sits on top of others, or stands over 1.2 Å above one and clearly further from the slab, so an upright one counts. Any other is called flat, and can be tilted, puckered or even three-dimensional. Either may be a saddle. One under which a bond of the slab has parted counts apart, as reacted. Reactions, alloying and defects weren't searched for. But for their difference, the energies are of the lower of flat and heaped, and a positive binding is a gain.", "known_errors": "This method missed our own marks against measurements. In r²SCAN+rVV10, dimers' binding on metals had a median error of 47% (0.09 eV; always guessing the measured median gives 34%), too strong in 6 of 14, with the right sign in 10 of 11 changes over 0.1 eV. Lone atoms' binding, nearly all on metals, had a median error of 26% (0.53 eV; always guessing the measured median gives 15%), too strong in 21 of 26, with the right sign in 48 of 62 changes over 0.1 eV. Whether the flat cluster of six is the lower gave the observed wetting in 50 of 59 pairs, and wrongly said 'wets' in 9 and 'does not wet' in 0, while guessing that metals alone are wetted gets 50. No nitride, silica or passivated face was among these. A search of twice the effort from another seed, on 25 random pairs of this sort, ended over 0.1 eV lower for 8 of 129 structures and as much higher for 1 (by at most 1.2 eV, or 11% of that one's binding against free atoms). It found 6 forms that the first hadn't, and missed 3. With a denser mesh (and a metal one layer thicker) or a wider sheet, the binding per atom of 12 clusters of four against free atoms moved by at most 0.09 eV (2%). Heaped less flat moved by at most 0.11 eV (10% of its mean size), but for one case whose new search missed the lowest heap, by 2.0 eV.", "doubts": ["Some of these results are doubtful; see the notes after them."], "energies_eV": {"heaped less flat, for the whole cluster (positive if flat is lower)": {"PBEsol": 1.45, "r²SCAN+rVV10": 1.66, "RPBE": 1.31}, "binding per atom, against lone adatoms": {"PBEsol": 0.32, "r²SCAN+rVV10": 0.02, "RPBE": 0.14}, "binding of the last atom, against a lone adatom": {"PBEsol": 0.34, "r²SCAN+rVV10": -0.04, "RPBE": 0.07}, "binding per atom, against free atoms": {"PBEsol": 4.08, "r²SCAN+rVV10": 3.63, "RPBE": 3.15}, "binding against two clusters, of 2 and 2 atoms": {"PBEsol": 0.5, "r²SCAN+rVV10": 1.28, "RPBE": 0.84}}, "agreement_on_the_sign": {"heaped less flat, for the whole cluster (positive if flat is lower)": "all 3 methods agree", "binding per atom, against lone adatoms": "all 2 methods agree"}, "structures_in_PBEsol": {"surface_cell_ang": [[10.15, 0.0], [-5.07, 8.79]], "flat": {"shape": "planar", "raised_atoms": 0, "distances_between_neighbours_ang": [2.31, 2.39, 2.4, 2.69, 2.77], "each_atom's_nearest_in_the_slab_ang": ["Ta 2.51, Ta 2.71", "Ta 2.57, Ta 2.61, Ta 2.85", "Ta 2.53, Ta 2.71", "Ta 2.59, Ta 2.71, Ta 2.82"], "heights_over_the_clean_slab's_highest_atom_but_H_ang": [2.15, 2.05, 2.13, 2.09], "largest_move_of_a_slab_atom_but_H_ang": 0.04, "bader_charge_e": -0.5, "atoms'_Hirshfeld_moments_muB": [3.1, 3.1, -3.1, -3.5], "moment_of_the_cell_muB": -0.9, "work_function_eV": 4.12, "binding_within_the_cluster_lifted_off_and_frozen_eV": 4.69, "binding_of_that_frozen_cluster_to_the_slab_eV": 11.64, "distance_to_its_periodic_image_ang": 5.9, "atoms_from_its_middle_ang": ["Mn 1.05 0.67 0.04", "Mn -1.55 1.62 -0.05", "Mn -0.98 -0.61 0.03", "Mn 1.49 -1.68 -0.02"], "nearest_slab_atoms_ang": ["Ta -0.02 1.39 -2.11", "Ta -0.03 -1.58 -2.11", "Ta -2.58 2.85 -2.12", "Ta 2.53 -3.03 -2.12", "Ta -2.60 -0.08 -2.09", "Ta 2.53 -0.09 -2.10", "Ta 2.51 2.83 -2.09"]}, "heaped": {"shape": "three-dimensional", "raised_atoms": 1, "distances_between_neighbours_ang": [2.38, 2.38, 2.39, 2.62, 2.62, 2.62], "each_atom's_nearest_in_the_slab_ang": ["Ta 2.58, Ta 2.58, Ta 2.77", "Ta 2.57, Ta 2.58, Ta 2.77", "Ta 2.59, Ta 2.59, Ta 2.78", "Ta 4.21"], "heights_over_the_clean_slab's_highest_atom_but_H_ang": [2.0, 2.0, 2.01, 3.85], "largest_move_of_a_slab_atom_but_H_ang": 0.04, "bader_charge_e": -0.49, "atoms'_Hirshfeld_moments_muB": [3.0, 2.9, 3.0, -3.7], "moment_of_the_cell_muB": 4.5, "work_function_eV": 3.94, "binding_within_the_cluster_lifted_off_and_frozen_eV": 5.2, "binding_of_that_frozen_cluster_to_the_slab_eV": 9.68, "distance_to_its_periodic_image_ang": 8.0, "atoms_from_its_middle_ang": ["Mn 0.75 1.31 -0.46", "Mn 0.75 -1.31 -0.47", "Mn -1.51 0.00 -0.45", "Mn 0.01 0.00 1.38"], "nearest_slab_atoms_ang": ["Ta -0.87 -1.50 -2.46", "Ta 1.73 0.00 -2.46", "Ta -0.87 1.49 -2.46", "Ta 1.71 -2.97 -2.46", "Ta 1.71 2.97 -2.46", "Ta -3.43 0.00 -2.47"]}}, "lone_adatom": {"binding_against_the_free_atom_eV": {"PBEsol": 3.76, "r²SCAN+rVV10": 3.61, "RPBE": 3.02}, "in_PBEsol": {"each_atom's_nearest_in_the_slab_ang": ["Ta 2.65, Ta 2.66, Ta 2.69"], "heights_over_the_clean_slab's_highest_atom_but_H_ang": [2.05], "largest_move_of_a_slab_atom_but_H_ang": 0.02, "bader_charge_e": -0.05, "atoms'_Hirshfeld_moments_muB": [3.8], "moment_of_the_cell_muB": 3.0, "work_function_eV": 4.4}}, "free_atom's_unpaired_electrons": {"PBEsol": 5.0, "r²SCAN+rVV10": 5.0, "RPBE": 5.0}, "clean_slab_in_PBEsol": {"work_function_eV": 5.13}, "other_runs": "Those of the lone adatom, the clean slab and the other references are in this pair's record of two atoms, and each smaller cluster's in its own.", "notes_on_the_results": {"doubts": ["The program questioned the state or energy of the lone adatom in r²SCAN+rVV10 (unconfirmed_state) and the clean slab in r²SCAN+rVV10 (lower_energy_magnetic_state, unconfirmed_state).", "The clean slab is magnetic in r²SCAN+rVV10, which may be an artefact, and the energies there include whatever of that magnetism the metal quenches."]}, "run_times": ["relaxations with a learned potential, and not DFT, 5 runs (88 atoms): 1 to 14 s each on one shared H100.", "search for a cluster's structures on the learned potential PET-MAD-S v1.6.0 (88 atoms): 605 s on 8 vCPUs (AMD EPYC).", "search for a cluster's structures on the learned potential PET-OMat-S v1.0.0 (88 atoms): 500 s on 8 vCPUs (AMD EPYC).", "PBEsol points of a first look at a cluster, in the DFT code, 8 runs (88 atoms): 282 to 1,203 s each on 8 vCPUs (AMD EPYC, AMD EPYC 9755, Intel Xeon).", "PBEsol points of a first look at a cluster (first steps chosen on PET-MAD-S v1.6.0, corrected to them), in the DFT code, 4 runs (88 atoms): 480 to 1,076 s each on 8 vCPUs (AMD EPYC, AMD EPYC 9755, Intel Xeon).", "PBEsol points of a first look at a cluster (first steps chosen on PET-OMat-S v1.0.0, corrected to them), in the DFT code, 7 runs (88 atoms): 390 to 639 s each on 8 vCPUs (AMD EPYC, AMD EPYC 9755, Intel Xeon).", "PBEsol points that relax a cluster (first steps chosen on PET-MAD-S v1.6.0, corrected to them), in the DFT code, 3 runs (88 atoms): 808 to 1,184 s each on 8 vCPUs (AMD EPYC).", "PBEsol points that relax a cluster, in the DFT code, 4 runs (88 atoms): 238 to 801 s each on 8 vCPUs (AMD EPYC).", "PBEsol points that relax a cluster (first steps chosen on PET-OMat-S v1.0.0, corrected to them), in the DFT code (88 atoms): 871 s on 8 vCPUs (AMD EPYC).", "PBEsol points that relax a cluster, with the search for lower states (first steps chosen on PET-MAD-S v1.6.0, corrected to them), in the DFT code, 2 runs (88 atoms): 998 to 1,602 s each on 16 vCPUs (AMD EPYC).", "r²SCAN+rVV10 points that relax a cluster, with the search for lower states (first steps chosen on PET-MAD-S v1.6.0, corrected to them), in the DFT code, 2 runs (88 atoms): 3,359 to 5,292 s each on 16 vCPUs (AMD EPYC).", "RPBE points that relax a cluster, with the search for lower states (first steps chosen on PET-MAD-S v1.6.0, corrected to them), in the DFT code, 2 runs (88 atoms): 1,118 to 1,352 s each on 16 vCPUs (AMD EPYC, Intel Xeon).", "PBEsol single points of a cluster lifted off its slab, with the search for lower states, in the DFT code, 2 runs (4 atoms): 37 to 102 s each on 8 vCPUs (AMD EPYC, Intel Xeon)."]}